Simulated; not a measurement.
{"formula": "FrNH2", "space_group": "P2_1/m", "property": "band gap", "method": {"name": "HSE06, without phonons or spin–orbit coupling, but for the values that name the coupling", "program": "dft", "known_error": "In our tests on 150 semiconductors to which it gave 1 to 4 eV, HSE06 missed the measured gap by 0.3 eV on average, and was up to about 1 eV too narrow in ionic ones."}, "notes": ["The change that spin–orbit coupling makes to the gap is from HSE06 made self-consistent with it.", "The remaining notes are on the crystal's structure and ground state.", "Nearly all the compounds of Fr from which the hull is built are copies of like elements' compounds, so a missing competing phase is likelier than usual."], "structure": {"cell": {"a": 5.276, "b": 4.35, "c": 6.84, "beta": 101.99}, "sites": [["Fr", "2e", 0.1828, 0.25, 0.2924], ["N", "2e", 0.2721, 0.25, 0.7785], ["H", "4f", 0.358, 0.0682, 0.8621]], "relaxed_in": "r²SCAN", "starting_structure": "a guess, made by putting other elements into another crystal's structure, with its cell estimated from like compounds, by learned potentials and a fit to DFT's volumes"}, "values": {"band_gap_eV": 2.67, "gap_type": "direct", "valence_top_at": "Γ", "conduction_bottom_at": "Γ", "least_direct_gap_eV": 2.67, "band_gap_with_spin_orbit_eV": 2.65, "least_direct_gap_with_spin_orbit_eV": 2.65}, "ground_state": {"method": "r²SCAN", "program": "dft", "energy_above_hull_meV_per_atom": 0, "band_gap_eV": 1.94, "band_gap_with_spin_orbit_eV": 1.93, "magnetic_order": "none"}, "run_times": {"this_property": ["HSE06 single point, 2 runs (8 atoms): 6 s (24 k-points) and 7 s (64 k-points) on 16 vCPUs (Intel Xeon).", "HSE06+SOC single point (8 atoms, 24 k-points): 2.9 min on 16 vCPUs (Intel Xeon).", "Together these used 50 vCPU-minutes."]}}